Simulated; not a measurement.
{"film": "amorphous In–Si oxide (In:Si = 5:1)", "defect": "one H in an oxygen vacancy", "series": "Single H atoms in oxygen vacancies in amorphous In–Si oxide (In:Si = 5:1), from site to site", "method": "Plane-wave PAW DFT in our DFT code, at the one k-point (¼, ¼, ¼) and at the film's own fixed lattice. r²SCAN found the structures, with the middle of a smooth cutoff at 330 eV in the searches and then at 540 eV. HSE06, DD-PBE0 and HISS are single points at those structures, at 510 eV. DD-PBE0 has 1/ε∞ = 0.274 of exact exchange, by the film's calculated ε∞, and HISS is a double range-separated hybrid. An even number of electrons was relaxed without spin, and then tested for a lower magnetic state in r²SCAN, but in the hybrids only at saddles with a narrow gap. \"HSE06, relaxed\" is no single point, but has each structure converged again in HSE06. At each charge DFT relaxed starting structures about the site, and for a full shell that stayed there a learned potential proposed more. The lowest form at the site was taken, which needn't be the lowest in the cell. Where hops were searched, it then settled, step by step, into any lower minimum that it reaches with its electrons kept, either over less than 0.2 eV or, if that minimum is no hop away, by a way no higher than its lowest hop. Values are for the settled form unless they say otherwise. Only forms with the H on metal were searched, and a hydroxyl beside trapped electrons may lie lower, as one did by 1.1 eV in r²SCAN in a cell of amorphous SnO₂. Further electrons count as the defect's if a metal within 4.2 Å of the H has a good share of them, so their trap may be a new bond beside it. Some starts at −1 moved metals, an O or the H by 1 to 3 Å to make room for one, and how fast such a form arises is unknown. The learned potential followed up only the first round of those starts, and only where that gave a new or lower form. A hop moves an O or H by over 1.5 Å to another site, or changes what an H is bonded to. It keeps any trapped electrons at every minimum and saddle on its way, and in r²SCAN has a barrier back of at least 0.15 eV. Its barrier is r²SCAN's highest saddle over the start, with no zero-point energy or correction for images. Where it has several, those within 0.1 eV of that one were tested too, and some lower ones, as where its prefactor is large. Its rate adds the waiting time over any of them that lengthens the wait by a quarter or more in some method. An untested one may still be the slowest. A rate is along that one way, and counts no time in any minimum but the start. A hop's end may fall further. A single hop may be undone, so these aren't the activation energies of diffusion. Climbing-image nudged elastic bands (NEBs) ran towards the likeliest neighbouring minima. A saddle was sought at each hump, and any that converged was relaxed down both sides, until saddles, or NEBs with no hump, joined the two ends, or a few rounds had run. The lowest hops found are given, with each sort of end in turn. Rates are from harmonic transition-state theory with quantum modes and no thermal expansion, times Skodje and Truhlar's tunnelling factor for a parabolic barrier. A prefactor is one saddle's rate divided by exp(−barrier/kT), so it includes the zero-point energy, which the barrier leaves out. Every method's rate has r²SCAN's prefactor, in which any other mode within 15 cm⁻¹ of zero counts as 15. The modes are the whole cell's, at the lower cutoff. Structures and charges are r²SCAN's. A metal counts as bonded to O and to H within 2.65 and 2.45 Å for In and 2.15 and 1.95 Å for Si. A bond to O is broken or made if it passes that by 0.15 Å on both sides. Coordinates are in Å from the O, the vacant site, the H or the middle of two H.", "film's_making": "The film is modelled by 6 cubic and periodic cells of 155 atoms, with no surface and no hydrogen of their own. They're fully oxidised (In at +3, Si at +4), so no cation dopes them, and they have no carriers. A learned potential cooled each from a melt, at 30 K/ps from 1,900 to 700 K, at no pressure. Its cations began mixed at random, and cells so small can't show whether they would separate. r²SCAN relaxed the cells to zero pressure, though a cube keeps a shear stress, mostly of 1 to 2 GPa, and aged them: it put a vacancy (neutral, and +2) or a proton at each O, or a hydride beside each metal atom, relaxed, undid that and relaxed again, and kept forms that were over 0.04 eV lower with no O–O or metal–metal bond. A wider search can still find lower ones. A sputtered or ALD film isn't made so, and its structure may differ.", "known_errors": "A random sample of defects was repeated, across some tens of amorphous oxides of In or Sn with various other cations. At the same structures, 55 r²SCAN barriers differed in VASP by 0.04 eV (root mean square; 5% of their mean). Against the RPA at the same structures, 227 barriers differed by 14% of their mean in r²SCAN, 8% in HSE06, 7% in DD-PBE0 and 18% in HISS (root mean squares). On average r²SCAN's were 7% lower, and HISS's 7% higher. The following tests are of the same methods in amorphous In–Ga–Zn oxides, and not in this film. At 34 sites r²SCAN's search was repeated with twice the effort and another seed. Of their 50 lowest barriers, 37 stayed within 0.05 eV. The rest moved by a median of 24%, and three several-fold, mostly as the defect began in another form. At the full cutoff and with opposite finite differences, 12 hops' r²SCAN prefactors moved by 0.08 of a decade (root mean square; 20%), but the harmonic approximation itself wasn't tested. Converged again in cells eight times as large, in r²SCAN at the lower cutoff, 61 barriers moved by 0.10 eV (root mean square; 12% of their mean), and most where the defect rearranges the film widely. Nine more had saddles whose filled level lay over r²SCAN's conduction edge or within 0.3 eV of it, and at least four of those ionised. Even with their electrons kept at the defect, the nine fell by 25% on average (17% in HSE06 at those structures), and two by over 75%.", "lab_check": "Nothing that this method gives for defects in this film has been checked against measurements. Against six measured amorphous oxides with Sn or Mg, HSE06's gaps were on average 31% too narrow, and HISS's and DD-PBE0's 12 and 15% off (root mean squares). What follows is of the same method in oxides of In, Ga and Zn alone. We found no measured barrier or rate that is known to be this defect's, so these values are unchecked. Models of films' anneals and transistors' drift that were built on like calculations have missed their tests against measurements.", "cell": {"atoms": "In50 Si10 O95", "side_Å": 12.6, "film's_density_g/cm³": 6.14}, "site": "cell 1, site 109 (In4), an O that was chosen at random, apart from its cell's others", "charges": [{"charge": "+1", "start": {"vacant_O_site_in_the_perfect_film": {"its_metals_(and_how_many_O_each_has)": "In at 2.05 Å (5 O), In at 2.18 Å (6 O), In at 2.30 Å (6 O), In at 2.44 Å (7 O)", "Bader_charge_e": -1.27, "electron's_potential_energy_over_the_mean_at_O_eV": -0.18}, "hydrogen_is": "H on metal", "hydrogen": [{"nearest_O_Å": 2.818, "its_metals": "In at 1.81 Å (4 O), In at 2.16 Å (5 O)", "Bader_charge_e": -0.43}]}, "search": "36 relaxations at neighbouring places, 22 NEBs and 22 saddles", "hops": [{"hop": "from H on metal to a hydroxyl", "saddles_on_the_way": 1, "H_moves_Å": [1.47], "film's_change": {"furthest_move": "O by 0.71 Å", "move_over_0.5_Å": "2 O", "bonds_broken": "3 In–O", "bonds_made": "3 In–O"}, "saddle": {"its_unstable_mode_moves_most": "H", "hydrogen": [{"nearest_O_Å": 1.449, "next_O_Å": 2.85, "between_those_O_Å": 2.58, "nearest_O's_metals": "In at 2.03 Å (6 O), In at 2.14 Å (7 O), In at 2.40 Å (6 O)", "its_metals": "In at 1.95 Å (3 O), In at 2.40 Å (5 O)", "Bader_charge_e": -0.06}], "atoms_within_3.5_Å_of_the_moving_H_xyz": "H 0.00 0.00 0.00; O -0.47 -0.36 1.32; In 1.54 0.54 -1.08; In -2.08 0.49 -1.10; In 0.75 -1.98 1.32; In -0.15 1.65 1.96; O -2.27 1.45 0.92; O 1.92 1.82 1.21; O -0.95 -2.84 0.27; O 1.17 -2.58 -1.03; O -3.06 -1.05 0.01; O 2.50 -0.84 1.87; O -1.35 -0.46 -2.98; O -0.25 3.37 0.38; In -2.77 -0.40 2.02", "imaginary_wavenumber_cm⁻¹": 1118}, "end": {"hydrogen_is": "a hydroxyl", "hydrogen": [{"nearest_O_Å": 0.979, "next_O_Å": 2.37, "between_those_O_Å": 2.64, "nearest_O's_metals": "In at 2.09 Å (5 O), In at 2.26 Å (7 O), In at 2.44 Å (6 O)", "Bader_charge_e": 0.5}], "trapped_electrons": {"of_the_highest_filled_level": "In with 3 O has 25% (and gains 0.74 e), In with 5 O has 10% (and gains 0.32 e)", "closest_of_those_metals": "In–In at 3.28 Å, against 3.75 in the perfect film"}}, "end_over_the_start_eV": {"r²SCAN": 0.37, "HSE06": 0.25, "DD-PBE0": 0.27, "HISS": 0.38, "HSE06, relaxed": 0.28}, "barrier_eV": {"r²SCAN": 1.1, "HSE06": 1.06, "DD-PBE0": 1.08, "HISS": 1.17, "HSE06, relaxed": 1.09}, "barrier's_range_across_methods": {"eV": 0.11, "percent_of_their_mean": 10}, "zero-point_change_eV": -0.04, "rates": {"100 °C": {"prefactor_THz": 110.0, "log10_of_the_rate_per_second": {"r²SCAN": -0.8, "HSE06": -0.3, "DD-PBE0": -0.6, "HISS": -1.8, "HSE06, relaxed": -0.7}, "range_in_decades": 1.5, "H's_rate_over_D's": 2.8}, "250 °C": {"prefactor_THz": 53.0, "log10_of_the_rate_per_second": {"r²SCAN": 3.1, "HSE06": 3.5, "DD-PBE0": 3.3, "HISS": 2.4, "HSE06, relaxed": 3.2}, "range_in_decades": 1.1, "H's_rate_over_D's": 1.9}, "400 °C": {"prefactor_THz": 40.0, "log10_of_the_rate_per_second": {"r²SCAN": 5.4, "HSE06": 5.7, "DD-PBE0": 5.5, "HISS": 4.8, "HSE06, relaxed": 5.5}, "range_in_decades": 0.9, "H's_rate_over_D's": 1.7}}}, {"hop": "from H on metal to a hydroxyl", "saddles_on_the_way": 1, "H_moves_Å": [4.22], "film's_change": {"furthest_move": "O by 0.70 Å", "move_over_0.5_Å": "1 O", "bonds_broken": "1 In–O"}, "saddle": {"its_unstable_mode_moves_most": "H", "hydrogen": [{"nearest_O_Å": 1.373, "next_O_Å": 2.65, "between_those_O_Å": 2.53, "nearest_O's_metals": "Si at 1.62 Å (4 O), In at 2.13 Å (6 O)", "its_metals": "In at 1.91 Å (4 O)", "Bader_charge_e": 0.07}], "atoms_within_3.5_Å_of_the_moving_H_xyz": "H 0.00 0.00 0.00; O 0.19 -1.32 -0.31; In 0.73 1.76 -0.03; Si -1.23 -2.09 -0.14; In -0.31 -0.65 2.49; O -1.82 -1.48 1.22; O 2.72 1.16 0.04; O 1.16 1.57 -2.32; O -2.28 0.75 -2.01; In 1.99 -2.27 -0.97; O -2.24 -1.88 -1.40; O 1.52 0.38 2.84; In -3.07 1.66 -0.18", "imaginary_wavenumber_cm⁻¹": 1161}, "end": {"hydrogen_is": "a hydroxyl", "hydrogen": [{"nearest_O_Å": 1.002, "next_O_Å": 1.71, "between_those_O_Å": 2.69, "nearest_O's_metals": "Si at 1.69 Å (4 O), In at 2.17 Å (4 O)", "Bader_charge_e": 0.64}], "trapped_electrons": {"of_the_highest_filled_level": "In with 3 O has 28% (and gains 0.78 e), In with 5 O has 13% (and gains 0.33 e)", "closest_of_those_metals": "In–In at 3.11 Å, against 3.75 in the perfect film"}}, "end_over_the_start_eV": {"r²SCAN": 0.16, "HSE06": -0.02, "DD-PBE0": 0.0, "HISS": 0.08, "HSE06, relaxed": -0.06}, "barrier_eV": {"r²SCAN": 1.28, "HSE06": 1.28, "DD-PBE0": 1.3, "HISS": 1.43, "HSE06, relaxed": 1.29}, "barrier's_range_across_methods": {"eV": 0.15, "percent_of_their_mean": 12}, "zero-point_change_eV": -0.05, "rates": {"100 °C": {"prefactor_THz": 92.0, "log10_of_the_rate_per_second": {"r²SCAN": -3.4, "HSE06": -3.3, "DD-PBE0": -3.6, "HISS": -5.3, "HSE06, relaxed": -3.4}, "range_in_decades": 2.1, "H's_rate_over_D's": 3.0}, "250 °C": {"prefactor_THz": 43.0, "log10_of_the_rate_per_second": {"r²SCAN": 1.3, "HSE06": 1.3, "DD-PBE0": 1.1, "HISS": -0.1, "HSE06, relaxed": 1.2}, "range_in_decades": 1.5, "H's_rate_over_D's": 2.0}, "400 °C": {"prefactor_THz": 32.0, "log10_of_the_rate_per_second": {"r²SCAN": 3.9, "HSE06": 4.0, "DD-PBE0": 3.7, "HISS": 2.8, "HSE06, relaxed": 3.9}, "range_in_decades": 1.2, "H's_rate_over_D's": 1.7}}}, {"hop": "from H on metal to a hydroxyl", "saddles_on_the_way": 1, "H_moves_Å": [2.84], "film's_change": {"furthest_move": "O by 0.55 Å", "move_over_0.5_Å": "1 O and 1 In", "bonds_broken": "4 In–O", "bonds_made": "1 In–O"}, "saddle": {"its_unstable_mode_moves_most": "H", "hydrogen": [{"nearest_O_Å": 1.372, "next_O_Å": 2.78, "between_those_O_Å": 3.44, "nearest_O's_metals": "Si at 1.66 Å (4 O), In at 2.33 Å (5 O), In at 2.52 Å (5 O)", "its_metals": "In at 1.98 Å (3 O), In at 2.25 Å (5 O)", "Bader_charge_e": 0.06}], "atoms_within_3.5_Å_of_the_moving_H_xyz": "H 0.00 0.00 0.00; O -0.98 -0.23 -0.93; In 1.73 0.63 0.73; In -1.88 0.76 0.96; Si -1.61 -1.71 -1.35; O 2.33 0.58 -1.41; O 1.48 -2.32 0.92; O -0.89 -2.86 -0.39; Si 0.06 -3.06 0.93; O -1.72 2.76 0.29; In -0.87 1.13 -3.05; O 0.11 2.68 -2.03; O -0.66 -2.45 2.24; O 1.93 2.80 0.28", "imaginary_wavenumber_cm⁻¹": 1272}, "end": {"hydrogen_is": "a hydroxyl", "hydrogen": [{"nearest_O_Å": 0.974, "next_O_Å": 2.06, "between_those_O_Å": 3.01, "nearest_O's_metals": "In at 2.19 Å (6 O), In at 2.26 Å (5 O)", "Bader_charge_e": 0.58}], "trapped_electrons": {"of_the_highest_filled_level": "In with 3 O has 29% (and gains 0.82 e), In with 5 O has 11% (and gains 0.28 e)", "closest_of_those_metals": "In–In at 3.20 Å, against 3.75 in the perfect film"}}, "end_over_the_start_eV": {"r²SCAN": -0.54, "HSE06": -0.67, "DD-PBE0": -0.65, "HISS": -0.56, "HSE06, relaxed": -0.64}, "barrier_eV": {"r²SCAN": 1.33, "HSE06": 1.31, "DD-PBE0": 1.34, "HISS": 1.48, "HSE06, relaxed": 1.31}, "barrier's_range_across_methods": {"eV": 0.17, "percent_of_their_mean": 13}, "zero-point_change_eV": -0.05, "rates": {"100 °C": {"prefactor_THz": 170.0, "log10_of_the_rate_per_second": {"r²SCAN": -3.8, "HSE06": -3.4, "DD-PBE0": -3.9, "HISS": -5.7, "HSE06, relaxed": -3.4}, "range_in_decades": 2.3, "H's_rate_over_D's": 3.6}, "250 °C": {"prefactor_THz": 63.0, "log10_of_the_rate_per_second": {"r²SCAN": 1.0, "HSE06": 1.2, "DD-PBE0": 0.9, "HISS": -0.4, "HSE06, relaxed": 1.2}, "range_in_decades": 1.6, "H's_rate_over_D's": 2.1}, "400 °C": {"prefactor_THz": 44.0, "log10_of_the_rate_per_second": {"r²SCAN": 3.7, "HSE06": 3.9, "DD-PBE0": 3.6, "HISS": 2.6, "HSE06, relaxed": 3.9}, "range_in_decades": 1.3, "H's_rate_over_D's": 1.8}}}]}], "note_on_the_runs": "A run of rough relaxations has up to four, with the time of all and the steps of the longest.", "run_times": ["rough r²SCAN relaxations of a search, in our DFT code, 9 runs (155 atoms): 491 to 2,007 s each on 4 vCPUs (AMD EPYC, Intel Xeon).", "rough r²SCAN bands, with their saddles and descents, in our DFT code, 22 runs (155 atoms): 174 to 3,444 s each on 4 vCPUs (AMD EPYC, Intel Xeon).", "r²SCAN saddle search and single point, in our DFT code, 3 runs (155 atoms): 178 to 302 s each on 8 vCPUs (AMD EPYC, Intel Xeon).", "single points in HSE06, DD-PBE0, HISS, with the search for lower states, in our DFT code, 6 runs (155 atoms): 35 to 39 s each on one H100.", "HSE06 saddle search and single point, in our DFT code, 3 runs (155 atoms): 28 to 42 s each on one H100.", "r²SCAN relaxation and single point, in our DFT code, 3 runs (155 atoms): 141 to 151 s each on 8 vCPUs (AMD EPYC).", "HSE06 relaxation and single point, in our DFT code, 3 runs (155 atoms): 21 to 23 s each on one H100.", "the whole cell's rough r²SCAN force constants, by finite differences, in our DFT code, 4 runs (155 atoms): 132 to 145 s each on one H100."]}